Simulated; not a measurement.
{"material": "Fdd2 Au₂O₃(110) on Cmcm DyCl₃(010)", "family": "junctions of semiconductors and insulators", "design": {"substrate": "DyCl3", "film": "Au2O3", "fit": 1}, "method": "One abrupt interface between two stoichiometric slabs in vacuum, at 0 K, with the film strained to the substrate. Indices are on the axes of each space group's standard setting. Each crystal was relaxed beforehand in r²SCAN+rVV10 in VASP. The learned potential PET-MAD ranked its faces and endings, and with D3 chose the arrangement, and but for magnetic metals and some other magnets set the film's thinning and inner displacements and each slab's far face, which DFT holds as they are. r²SCAN+rVV10 in our DFT code (PAW, 480 eV, dipole correction) relaxed up to 6 Å on each side of the interface, and the same atoms of each slab alone, for up to three pairs of endings. The values are those of the pair with the highest work of separation less the cost of its two cuts, which is the potential's less what the bare slabs gain in DFT. Band edges are those of the unstrained bulk crystals in HSE06, plus any spin–orbit shift from r²SCAN in VASP, lined up by the atoms' potentials in each slab's middle, and followed to the interface along any field there.", "check_against_measurements": {"summary": "The valence offsets were compared with published measurements on 103 pairs, whatever face was measured, and the conduction offsets on 40, many of them derived from measured gaps. They were 0.91 and 0.93 eV off (root mean square). Half of the valence offsets were within 0.38 eV, but 19 missed by over 1 eV, and the worst by 3.9 eV. Sorted afterwards, those with a face that is said to be made neutral by a partly filled plane, or with a warning of a field, did no better than predicting no change, and those with a gap of over 6 eV were about 1.2 eV off. The work and the dipole are unchecked. About a fifth of the library was added after this comparison: most of its magnets, ordered alloys and semimetals, every crystal of over 24 atoms, and those with Pr, Nd or a noble gas.", "properties": {"valence offset": {"bar": "missed, with a mean error in a change of 0.92 eV, against a bar of 0.35 and 1.76 for predicting no change", "least_change_taken_as_resolved": "0.95 eV"}, "conduction offset": {"bar": "missed, with a mean error in a change of 0.70 eV, against a bar of 0.35 and 1.42 for predicting no change", "least_change_taken_as_resolved": "0.95 eV"}}}, "known_limit": "Where our DFT code holds a lanthanide's 4f shell in the core, it uses pslibrary's PAW files with an added f projector. That projector was set by agreement with VASP, so a repeat in VASP isn't wholly independent. Our DFT code often warns that a k-mesh, which is shifted off Γ, lacks the crystal's symmetry. For 107 bulk crystals with that warning, the HSE06 gaps were within 0.1 eV of VASP's. Its effect on the slabs is untested.", "warnings": ["The 4f electrons of Dy are held in the core, as for a trivalent atom, by pslibrary's PAW files with an added f projector that was set by agreement with VASP.", "Nothing tests how far the two crystals would react in time, or whether this interface could be grown. Other faces, endings or oxygen contents can give very different values."], "caution": "Some of these results are doubtful; see the notes after them.", "substrate": {"formula": "DyCl3", "space_group": "Cmcm", "lattice_lengths_A": [3.777, 11.799, 8.463], "face": "(010)", "cells_in_the_ending": 1, "outer_planes_before_relaxing": "Cl, Cl₂ at 0.7 Å, Dy₂ at 1.9 Å", "on_the_relaxed_bare_face": "each element's outermost atom lies at a depth of 0.0 Å for Cl and 1.8 Å for Dy", "hse06_gap_eV": 4.78, "r2scan_rvv10_gap_without_spin_orbit_coupling_eV": 3.98, "spin_orbit_coupling_included": true, "bare_ionisation_energy_eV": 8.35, "bare_electron_affinity_eV": 3.57}, "film": {"formula": "Au2O3", "space_group": "Fdd2", "lattice_lengths_A": [10.542, 12.862, 3.847], "face": "(110)", "cells_in_the_ending": 1, "outer_planes_before_relaxing": "O, Au at 0.7 Å, AuO₂ at 1.4 Å, AuO₂ at 2.7 Å (the cut goes through a plane of O₂, and leaves it partly filled, with O)", "on_the_relaxed_bare_face": "each element's outermost atom lies at a depth of 0.0 Å for O and 0.4 Å for Au", "note": "The lattice lengths are the unstrained crystal's, and the bare levels the strained film's.", "hse06_gap_eV": 2.5, "r2scan_rvv10_gap_without_spin_orbit_coupling_eV": 1.28, "spin_orbit_coupling_included": true, "bare_ionisation_energy_eV": 7.22, "bare_electron_affinity_eV": 4.72}, "fit": "1 cell of Au₂O₃(110) on 1 of DyCl₃(010), with [001] along [100], in 32.0 Å² and 92 atoms; the film is strained by +1.8% and −1.8% in the plane and +0.1% along its normal", "values": {"valence_offset_eV": 1.12, "conduction_offset_eV": -1.17, "work_of_separation_J_per_m2": 1.11, "shortest_distance_across_A": 2.13, "interface_dipole_eV": -0.02, "alignment": "straddling (type I), with the lower conduction edge in Au₂O₃ and the higher valence edge in Au₂O₃"}, "standard_errors": {}, "definitions": {"valence_offset_eV": "The film's valence edge less the substrate's.", "conduction_offset_eV": "The film's conduction edge less the substrate's.", "work_of_separation_J_per_m2": "The energy to part the interface into two relaxed slabs, with the film still strained.", "shortest_distance_across_A": "The shortest distance between an atom of the substrate and one of the film.", "interface_dipole_eV": "How far joining raises the film's levels against the substrate's, from where a common vacuum level puts them."}, "search": ["the learned potential PET-MAD, with D3's dispersion, relaxed 32 placings, and has a work of separation of 0.97 J/m² for this one", "DyCl₃ ends, before relaxing and in one cell of its face, in Cl, Cl₂ at 0.7 Å, Dy₂ at 1.9 Å", "Au₂O₃ ends, before relaxing and in one cell of its face, in O, Au at 0.7 Å, AuO₂ at 1.4 Å, AuO₂ at 2.7 Å (the cut goes through a plane of O₂, and leaves it partly filled, with O)", "the potential has no spin, and was given Y in place of Dy"], "other_endings": [], "bonding": "shortest distance across 2.13 Å (O–Dy, the film's atom first); contacts within 1.17 times their covalent radii and 0.7 Å of both atoms' shortest: O–Dy 3.1 per nm² at 2.13 Å, Au–Cl 6.3 per nm² at 2.35–2.49 Å", "structure": {"cell_A": [[3.777, 0.0, 0.0], [0.0, 8.463, 0.0], [0.0, 0.0, 60.48]], "symbols": "Cl Cl Cl Dy Dy Cl Cl Cl Cl Cl Cl Dy Dy Cl Cl Cl Cl Cl Cl Dy Dy Cl Cl Cl Cl Cl Cl Dy Dy Cl Cl Cl O Au O Au O O Au O Au O O Au O Au O O Au O Au O O Au O Au O O Au O Au O O Au O Au O O Au O Au O O Au O Au O O Au O Au O O Au O Au O O Au O Au O", "substrate_atoms": 32, "positions_from_the_learned_potential_A": [[1.89, 2.12, 6.97], [0.0, 7.88, 7.7], [3.78, 4.81, 7.7], [3.78, 2.12, 8.81], [1.89, 6.35, 9.03], [1.89, 0.56, 10.12], [1.89, 3.67, 10.12], [3.78, 6.35, 10.88], [0.0, 2.12, 12.89], [1.89, 7.9, 13.62], [1.89, 4.8, 13.62], [1.89, 2.12, 14.74], [0.0, 6.35, 14.9], [0.0, 0.56, 16.03], [0.0, 3.67, 16.03], [1.89, 6.35, 16.76], [1.89, 2.12, 18.79], [0.0, 7.9, 19.52], [0.0, 4.8, 19.52], [0.0, 2.12, 20.64], [1.89, 6.35, 20.8], [1.89, 0.56, 21.93], [1.89, 3.67, 21.93], [3.78, 6.35, 22.66], [3.75, 2.04, 24.89], [1.92, 7.85, 25.38], [1.86, 4.78, 25.22], [1.85, 2.24, 26.81], [0.0, 6.25, 26.45], [3.77, 0.3, 27.75], [3.7, 3.92, 27.72], [1.72, 6.33, 28.61], [1.42, 2.65, 53.51], [1.55, 0.89, 52.62], [0.79, 5.28, 52.41], [0.17, 3.43, 52.19], [3.43, 1.27, 52.14], [1.73, 7.87, 51.16], [2.1, 5.86, 51.02], [2.6, 3.95, 50.74], [3.09, 0.63, 50.19], [3.38, 6.32, 49.57], [0.52, 2.04, 49.55], [3.09, 3.43, 48.84], [2.65, 0.19, 48.3], [2.17, 6.71, 48.08], [1.71, 4.73, 48.01], [3.6, 2.78, 46.98], [0.28, 0.79, 46.92], [0.77, 7.31, 46.66], [1.21, 4.09, 46.17], [1.52, 1.22, 45.46], [2.43, 5.45, 45.45], [1.21, 6.82, 44.74], [0.77, 3.59, 44.25], [0.28, 1.65, 44.0], [3.6, 8.13, 43.93], [1.71, 6.18, 42.9], [2.17, 4.19, 42.84], [2.66, 2.25, 42.59], [3.1, 7.49, 42.09], [3.4, 4.62, 41.38], [0.54, 0.39, 41.37], [3.1, 1.75, 40.66], [2.66, 6.99, 40.17], [2.17, 5.05, 39.92], [1.71, 3.07, 39.85], [3.6, 1.12, 38.82], [0.28, 7.59, 38.76], [0.77, 5.65, 38.51], [1.21, 2.43, 38.01], [1.52, 8.02, 37.3], [2.43, 3.79, 37.29], [1.21, 5.15, 36.58], [0.77, 1.93, 36.09], [0.28, 8.45, 35.84], [3.6, 6.47, 35.77], [1.74, 4.51, 34.75], [2.19, 2.51, 34.68], [2.64, 0.57, 34.44], [3.11, 5.82, 33.93], [3.44, 2.89, 33.21], [0.52, 7.21, 33.21], [3.02, 0.07, 32.5], [2.7, 5.32, 32.0], [2.18, 3.38, 31.76], [1.67, 1.41, 31.62], [3.47, 7.86, 30.69], [0.36, 5.88, 30.63], [0.83, 3.99, 30.45], [0.9, 0.82, 29.84], [1.99, 2.11, 28.91]], "relaxed_positions_A": [[1.89, 2.12, 6.97], [0.0, 7.88, 7.7], [3.78, 4.81, 7.7], [3.78, 2.12, 8.81], [1.89, 6.35, 9.03], [1.89, 0.56, 10.12], [1.89, 3.67, 10.12], [3.78, 6.35, 10.88], [0.0, 2.12, 12.89], [1.89, 7.9, 13.62], [1.89, 4.8, 13.62], [1.89, 2.12, 14.74], [0.0, 6.35, 14.9], [0.0, 0.56, 16.03], [0.0, 3.67, 16.03], [1.89, 6.35, 16.76], [1.89, 2.12, 18.79], [0.0, 7.9, 19.52], [0.0, 4.8, 19.52], [0.0, 2.12, 20.64], [1.89, 6.35, 20.8], [1.89, 0.56, 21.93], [1.89, 3.67, 21.93], [3.78, 6.35, 22.66], [3.74, 2.04, 24.86], [1.91, 7.83, 25.38], [1.85, 4.76, 25.23], [1.85, 2.24, 26.78], [0.0, 6.24, 26.45], [3.78, 0.32, 27.73], [3.7, 3.91, 27.72], [1.72, 6.34, 28.6], [1.42, 2.64, 53.5], [1.55, 0.88, 52.61], [0.79, 5.27, 52.39], [0.18, 3.42, 52.18], [3.43, 1.26, 52.12], [1.73, 7.86, 51.15], [2.1, 5.86, 51.01], [2.6, 3.94, 50.73], [3.09, 0.62, 50.17], [3.38, 6.31, 49.55], [0.53, 2.04, 49.53], [3.1, 3.42, 48.82], [2.66, 0.18, 48.28], [2.18, 6.71, 48.06], [1.72, 4.72, 47.99], [3.61, 2.77, 46.97], [0.29, 0.78, 46.9], [0.78, 7.31, 46.65], [1.21, 4.08, 46.15], [1.52, 1.21, 45.44], [2.43, 5.44, 45.43], [1.21, 6.81, 44.73], [0.78, 3.58, 44.23], [0.29, 1.64, 43.98], [3.61, 8.12, 43.91], [1.72, 6.17, 42.89], [2.18, 4.18, 42.82], [2.67, 2.24, 42.57], [3.1, 7.48, 42.07], [3.41, 4.61, 41.36], [0.54, 0.38, 41.35], [3.1, 1.74, 40.65], [2.66, 6.98, 40.15], [2.18, 5.04, 39.9], [1.72, 3.06, 39.83], [3.61, 1.11, 38.81], [0.29, 7.58, 38.74], [0.78, 5.64, 38.49], [1.21, 2.42, 37.99], [1.52, 8.01, 37.28], [2.43, 3.78, 37.28], [1.21, 5.15, 36.57], [0.78, 1.92, 36.07], [0.29, 8.44, 35.82], [3.61, 6.46, 35.76], [1.75, 4.5, 34.74], [2.19, 2.5, 34.66], [2.65, 0.56, 34.42], [3.12, 5.81, 33.93], [3.43, 2.9, 33.21], [0.51, 7.2, 33.19], [3.02, 0.07, 32.5], [2.71, 5.32, 32.0], [2.18, 3.39, 31.76], [1.69, 1.41, 31.62], [3.47, 7.87, 30.68], [0.36, 5.88, 30.63], [0.89, 4.0, 30.41], [0.9, 0.83, 29.84], [1.97, 2.11, 28.9]], "largest_force_eV_per_A": 0.023}, "notes_on_the_results": {"warnings": ["Alone, the slab of Au₂O₃ has states deep in its gap, as a face that isn't fully reconstructed does. Its bare levels, the dipole and the work may therefore be far from a real surface's, and so may the line-up where the crystals hardly bond."]}, "run_times": ["structure search with the learned potential PET-MAD and D3 (92 atoms): 475 s on 16 vCPUs (AMD EPYC).", "r²SCAN+rVV10 potentials and edges of a bulk crystal in our DFT code, 2 runs (8 to 10 atoms): 7 to 10 s each on 16 vCPUs (AMD EPYC).", "HSE06 band edges of a bulk crystal in our DFT code (8 atoms): 21 s on 16 vCPUs (AMD EPYC).", "HSE06 band edges of a bulk crystal in our DFT code (10 atoms): 13 s on 16 vCPUs (AMD EPYC).", "r²SCAN+rVV10 relaxation of a slab in our DFT code, 3 runs (32 to 92 atoms): 46 to 226 s each on 16 vCPUs (AMD EPYC).", "r²SCAN+rVV10 single point of a slab in our DFT code, 3 runs (32 to 92 atoms): 17 to 112 s each on 16 vCPUs (AMD EPYC)."]}